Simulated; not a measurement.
{"series": "Adsorption of SiCl4 on TiN(111), beyond DFT", "what_changes": "how the surface is ended", "about": "These values are gathered from the members' own records, and the series may have further members that aren't given here. A pair of members is compared in the methods that have both. The methods disagree on it if two put it in opposite orders, each by more than any stated margin, and it's otherwise too close to tell if one is within that margin. Signs are counted likewise. A percentage is null where the mean size is within the margin. Agreement between methods doesn't show that they're right.", "quantities": [{"quantity": "adsorption energy, in eV", "methods_and_checks": ["Plane-wave PAW DFT, with one adsorbate in a periodic slab's cell. A learned potential proposed the poses, r²SCAN+rVV10 relaxed the best, and the other functionals took its lowest structure, which they relaxed again on metals and left as it was elsewhere, so another form may be lower in them. Each value is for the lowest structure found in which the adsorbate stays whole, counted from the clean slab and the free adsorbate, and is negative for binding. A member that reacted in every start, or in effect in its lowest structure, is missing. Reactions weren't searched for and no barrier was calculated, so a member with no remark on a lower product may be only metastable too. Members can also differ in their cell, as each one's coverage shows, and unlike surfaces in their slab's thickness and in how fully they're ended. The methods beyond DFT are single points on r²SCAN+rVV10's structures. The RPA takes the whole slab and PBEsol's orbitals, and rSE adds renormalised single excitations. A CCSD(T)-corrected value is RPA+rSE's on the slab, or failing that r²SCAN+rVV10's, plus CCSD(T)'s difference from it on a capped cluster."], "members": [{"member": "TiN(111), with a full layer of NH in the places of the next N", "note": "1.1 per nm²; no bond to the surface; in r²SCAN+rVV10 its class is unchecked against measurements; in RPA its class is unchecked against measurements", "RPA": -0.32, "r²SCAN+rVV10": -0.4, "rev-vdW-DF2": -0.35, "vdW-DF2": -0.4}, {"member": "TiN(111), with a full layer of O in the places of the next N", "note": "1.1 per nm²; no bond to the surface; in r²SCAN+rVV10 its class is unchecked against measurements; in RPA its class is unchecked against measurements", "RPA": -0.37, "r²SCAN+rVV10": -0.43, "rev-vdW-DF2": -0.36, "vdW-DF2": -0.4}, {"member": "TiN(111), with a full layer of O in the places of the next N, and H on one O in three", "note": "1.1 per nm²; no bond to the surface; in r²SCAN+rVV10 its class is unchecked against measurements; in RPA its class is unchecked against measurements", "RPA": -0.44, "r²SCAN+rVV10": -0.52, "rev-vdW-DF2": -0.46, "vdW-DF2": -0.49}], "agreement": {"margin": 0.05, "all methods": {"on_each_member's_sign": {"agree": 3, "disagree": 0}, "on_each_pair's_order": {"agree": 2, "disagree": 0, "too_close_to_tell": 1}}, "r²SCAN+rVV10 against RPA": {"on_each_member's_sign": {"agree": 3, "disagree": 0}, "on_each_pair's_order": {"agree": 2, "disagree": 0, "too_close_to_tell": 1}, "mean_difference": -0.0733, "mean_absolute_difference_as_percent_of_the_mean_size": 19.5, "mean_absolute_difference_in_changes_between_members_as_percent_of_their_mean_size": 16.7}, "rev-vdW-DF2 against RPA": {"on_each_member's_sign": {"agree": 3, "disagree": 0}, "on_each_pair's_order": {"agree": 2, "disagree": 0, "too_close_to_tell": 1}, "mean_difference": -0.0133, "mean_absolute_difference_as_percent_of_the_mean_size": 5.3, "mean_absolute_difference_in_changes_between_members_as_percent_of_their_mean_size": 33.3}, "vdW-DF2 against RPA": {"on_each_member's_sign": {"agree": 3, "disagree": 0}, "on_each_pair's_order": {"agree": 2, "disagree": 0, "too_close_to_tell": 1}, "mean_difference": -0.0533, "mean_absolute_difference_as_percent_of_the_mean_size": 14.2, "mean_absolute_difference_in_changes_between_members_as_percent_of_their_mean_size": 41.7}}}]}